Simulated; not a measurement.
{"reaction": "TaBr5 + HI → TaBr4I + HBr", "what": "Protolysis in the gas: the I of HI takes the place of Br on Ta, and that leaves with its H.", "about": "One reaction of two uncharged molecules in the gas. The first is a precursor for atomic layer or chemical vapour deposition, a fragment of one or the product of its earlier exchanges, and the other a co-reactant, etchant, by-product or radical that it may meet. Such reactions run where doses overlap, and are only analogues of those on a surface. The reaction was listed by rule, so the same pair may react faster in another way, and its molecules may never have been made. Each is taken as a monomer, though some, such as BH3 and many of Al's, dimerise. Formulas show which atoms are joined, and no multiple bonds.", "method": {"program": "PySCF 2.15.1, in Gaussian basis sets with density fitting. Elements beyond Kr have scalar-relativistic core potentials, and lighter ones no relativity.", "search": "The learned potential OrbMol-v2 searched each molecule's shapes, conformers and spins. It sought the path from random guesses with the bonds half made, and by drawing the free molecules together, and followed each saddle down on both sides. Isomers of one complex are taken to interconvert freely.", "structures": "The lowest few forms of each molecule and the lowest path's saddles were relaxed in ωB97X-D3(BJ), in def2-TZVP with def2-SVP on C and H. So were that path's intermediates, and the reactants' complex and the deepest one where the potential binds them by over 34 kJ/mol, in one whole spin. That functional also gave the harmonic vibrations (by finite differences), the dipoles, the Mayer bond orders and the Hirshfeld charges, whose free atoms are spherical, spin-restricted Hartree–Fock ones.", "energies": "Single points on those structures in def2-TZVPD, with no counterpoise correction. ωB97M-V is the main method, and each molecule has the spin that is lowest in it. Open shells are unrestricted, and so is a singlet saddle, pair's complex or molecule with a partly filled d shell, where ωB97X-D3(BJ) finds that lower. Those states were tested for stability only in that functional, from which the others start. The d⁰ molecules of Cr, Ru and Os were tested too, unless a doubt says otherwise, but are taken as open shells only where all four functionals prefer that by 8 kJ/mol or more, since exact exchange favours it. Other singlet molecules are restricted and untested. r²SCAN has no exact exchange, and usually puts barriers too low. Spin–orbit coupling is left out, but for the levels of free O, OH and halogen atoms, which are from separate first-order PBE0 runs in our DFT code.", "CCSD(T)": "On restricted Hartree–Fock orbitals with a frozen core, in def2-TZVPP, plus MP2's change on going to def2-QZVPP. It isn't extrapolated to a complete basis. Transition metals' outer s and p shells, and the d shells of Ga to Br and In to I, are correlated in these valence bases with no counterpoise correction, which overbinds their saddles and complexes (by up to 26 kJ/mol, or 39%, in a few tests in MP2).", "thermal_terms": "Ideal gases at 1 bar, of rigid rotors with unscaled harmonic vibrations, each in one conformer. The entropy of modes under about 100 cm⁻¹ is damped by Grimme's formula. All the methods share these terms.", "rates": "Transition-state theory from the free reactants over each saddle, with Eckart's tunnelling. That is in series with their meeting, as hard spheres 5 Å across, and with the products' parting, by detailed balance with such a meeting (or for a single product, with its falling apart at kT/h). They're forward rates, in the limit of high pressure, with any complex in a steady state. An error of 10 kJ/mol changes one eightfold at 300 °C. The shared entropies' error can be tenfold too, and isn't in the spread."}, "known_errors": ["Against measurements on small molecules, ωB97M-V missed three of our five marks. Its reaction enthalpies are off by 7 kJ/mol on average (8%) in 27 cases with no transition metal, which passed, and by 20 (24%) in 14 with one, which missed. Its 16 rates of abstraction are off threefold on average, which passed. Its 12 other rates are off twentyfold, and their changes between like cases by 106%, which missed. The worst are its only two of transition metals: Ti(NMe2)4 with NH3 is ten million times too slow, for no known reason, and Fe(CO)4 with H2, which changes spin, 20,000 times too fast. Its 20 activation energies are off by 7 kJ/mol (42%), which missed. In that order CCSD(T), which lacks that Ti case, is off by 6%, 16%, elevenfold, eightfold and 21%. Four more cases have no calculated rate. Nearly all the rates are of silanes and germanes, and none is of Mo, W, Ru, Rh or Ir, nor of an exchange between centres, a silylation, an addition to an oxo or a transfer of O.", "In 47 random cases with a rate, most of them small, a separate search from other random starts gave one over ten times higher in 1 (2%), by 300,000 times, and over ten times lower in 2.", "DFT refines only the potential's lowest saddle for a stage, unless that fails. "], "molecules": {"TaBr5": {"spin": "singlet", "reacting_bonds": ["Ta–Br 2.46 Å, order 1.15"], "charges_e": ["Ta +0.48"], "dipole_D": 0.01, "symmetry_number": 6}, "HI": {"spin": "singlet", "reacting_bonds": ["H–I 1.61 Å, order 0.99"], "dipole_D": 0.51, "symmetry_number": 1}, "TaBr4I": {"spin": "singlet", "reacting_bonds": ["Ta–I 2.61 Å, order 1.29"], "charges_e": ["Ta +0.45"], "dipole_D": 0.4, "symmetry_number": 2}, "HBr": {"spin": "singlet", "reacting_bonds": ["H–Br 1.42 Å, order 0.99"], "dipole_D": 0.95, "symmetry_number": 1}}, "reaction_enthalpy_at_298_K_kJ_mol": {"ωB97M-V": 13.3, "PW6B95-D3(BJ)": 8.8, "PBE0-D3(BJ)": 8.9, "r²SCAN-D4": 12.8, "CCSD(T)": 7.6, "range": "5.7 kJ/mol, 55% of their mean size", "signs": "agree"}, "of_which_zero_point_kJ_mol": 1.3, "reaction_entropy_at_298_K_J_mol_K": 7.6, "ωB97M-V_reaction_free_energy_at_1_bar_kJ_mol": {"100 °C": 10.5, "200 °C": 9.9, "300 °C": 9.4, "400 °C": 8.8}, "paths": [{"whole_spin": "singlet", "tries": 192, "path": "The lowest found. A lower one may exist.", "stages": [{"saddle_between": "the reactants' complex and the products' complex, by descents in DFT", "imaginary_mode_cm-1": "512i", "enthalpy_over_the_free_reactants_at_298_K_kJ_mol": {"ωB97M-V": 26.0, "PW6B95-D3(BJ)": 12.4, "PBE0-D3(BJ)": 7.1, "r²SCAN-D4": 12.4, "CCSD(T)": 13.1, "range": "18.9 kJ/mol, 133% of their mean size", "signs": "agree"}, "of_which_zero_point_kJ_mol": -3.5, "entropy_at_298_K_J_mol_K": -146.2, "parting": ["Ta–Br 2.69 Å, order 0.66", "H–I 1.85 Å, order 0.51"], "forming": ["Ta–I 2.90 Å, order 0.67", "H–Br 1.74 Å, order 0.39"], "charge_on_the_first_reactants_atoms_e": -0.04, "structure_Å": "Ta 0.00 0.00 0.00; Br 1.70 0.07 -1.70; Br 0.06 -2.44 0.24; Br 1.88 -0.01 1.93; Br -0.03 2.43 0.35; Br -2.04 -0.01 -1.28; I -1.53 -0.08 2.46; H 0.31 -0.05 2.66"}]}], "rates": {"°C": [100, 200, 300, 400], "log10_rate_constant_cm3_per_molecule_and_s": {"ωB97M-V": [-17.7, -16.8, -16.1, -15.7], "PW6B95-D3(BJ)": [-15.7, -15.3, -14.9, -14.6], "PBE0-D3(BJ)": [-15.1, -14.7, -14.4, -14.2], "r²SCAN-D4": [-15.8, -15.3, -14.9, -14.6], "CCSD(T)": [-15.9, -15.3, -15.0, -14.7], "range": [2.6, 2.1, 1.7, 1.5]}, "ωB97M-V_log10_chance_per_collision": [-8.0, -7.1, -6.6, -6.1], "ωB97M-V_limited_at_300_°C_by": "a saddle", "ωB97M-V_tunnelling_factor_at_the_highest_saddle": [1.2, 1.1, 1.1, 1.1]}, "run_times": ["search over shapes, conformers and spins, with the learned potential OrbMol-v2, 4 runs (2 to 6 atoms): 7 to 25 s each on 4 vCPUs (AMD EPYC, Intel Xeon).", "ωB97X-D3(BJ) relaxations and vibrations, and single points in four functionals, in PySCF, 2 runs (6 atoms): 791 to 1,615 s each on 8 vCPUs (AMD EPYC).", "ωB97X-D3(BJ) relaxations and vibrations, and single points in four functionals, in PySCF, 2 runs (2 atoms): 10 to 11 s each on 4 vCPUs (AMD EPYC).", "search for a reaction's path, with the learned potential OrbMol-v2, 2 runs (8 atoms): 156 to 177 s each on 16 vCPUs (AMD EPYC, Intel Xeon).", "ωB97X-D3(BJ) saddle search and vibrations, and single points in four functionals, in PySCF (8 atoms): 4,672 s on 16 vCPUs (AMD EPYC).", "CCSD(T) in a triple-zeta basis, and MP2 in that and a quadruple-zeta one, in PySCF, 3 runs (6 to 8 atoms): 1,489 to 6,339 s each on 32 vCPUs (AMD EPYC).", "CCSD(T) in a triple-zeta basis, and MP2 in that and a quadruple-zeta one, in PySCF, 2 runs (2 atoms): 5 to 6 s each on 4 vCPUs (AMD EPYC)."]}